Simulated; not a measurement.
{"series": "Reactions with SiH2I2 in the gas: exchange of ligands, by its Si–I, at a precursor's Br", "what_changes": "the precursor, which may be a fragment of one or the product of its earlier exchanges, and may never have been made", "about": "These values are gathered from the members' own records, and the series may have further members that aren't given here. A pair of members is compared in the methods that have both. The methods disagree on it if two put it in opposite orders, each by more than any stated margin, and it's otherwise too close to tell if one is within that margin. Signs are counted likewise. A percentage is null where the mean size is within the margin. Agreement between methods doesn't show that they're right.", "quantities": [{"quantity": "the reaction's enthalpy at 298 K, in kJ/mol", "methods_and_checks": ["Single points in def2-TZVPD in PySCF, on ωB97X-D3(BJ) structures (or in a few cases ωB97X-V's) that the learned potential OrbMol-v2 proposed, with harmonic thermal terms. Each is one reaction of free molecules in the gas, which was listed by rule, and the pair may react faster in another way. Against measurements on small molecules, ωB97M-V missed three of our five marks. Its reaction enthalpies are off by 7 kJ/mol on average (8%) in 27 cases with no transition metal, which passed, and by 20 (24%) in 14 with one, which missed. Its 16 rates of abstraction are off threefold on average, which passed. Its 12 other rates are off twentyfold, and their changes between like cases by 106%, which missed. The worst are its only two of transition metals: Ti(NMe2)4 with NH3 is ten million times too slow, for no known reason, and Fe(CO)4 with H2, which changes spin, 20,000 times too fast. Its 20 activation energies are off by 7 kJ/mol (42%), which missed. In that order CCSD(T), which lacks that Ti case, is off by 6%, 16%, elevenfold, eightfold and 21%. Four more cases have no calculated rate. Nearly all the rates are of silanes and germanes, and none is of Mo, W, Ru, Rh or Ir, nor of an exchange between centres, a silylation, an addition to an oxo or a transfer of O."], "members": [{"member": "BBr3 + SiH2I2 → BBr2I + SiH2BrI", "ωB97M-V": 6.2, "PW6B95-D3(BJ)": 6.2, "PBE0-D3(BJ)": 7.1, "r²SCAN-D4": 6.1}, {"member": "MoBr4 + SiH2I2 → MoBr3I + SiH2BrI (MoBr4 as a triplet) (MoBr3I as a triplet)", "ωB97M-V": -9.1, "PW6B95-D3(BJ)": -11.1, "PBE0-D3(BJ)": -9.4, "r²SCAN-D4": -9.9}, {"member": "MoO2Br2 + SiH2I2 → MoO2BrI + SiH2BrI", "ωB97M-V": -5.3, "PW6B95-D3(BJ)": -6.3, "PBE0-D3(BJ)": -4.8, "r²SCAN-D4": -5.1}, {"member": "NbBr5 + SiH2I2 → NbBr4I + SiH2BrI", "ωB97M-V": -2.0, "PW6B95-D3(BJ)": -4.2, "PBE0-D3(BJ)": -2.1, "r²SCAN-D4": -0.6}, {"member": "ScBr3 + SiH2I2 → ScBr2I + SiH2BrI", "ωB97M-V": 2.5, "PW6B95-D3(BJ)": 2.6, "PBE0-D3(BJ)": 3.2, "r²SCAN-D4": 2.1}, {"member": "SiBr4 + SiH2I2 → SiBr3I + SiH2BrI", "ωB97M-V": 1.6, "PW6B95-D3(BJ)": 0.8, "PBE0-D3(BJ)": 1.3, "r²SCAN-D4": 2.0}, {"member": "TaBr5 + SiH2I2 → TaBr4I + SiH2BrI", "ωB97M-V": 2.1, "PW6B95-D3(BJ)": 0.2, "PBE0-D3(BJ)": 1.8, "r²SCAN-D4": 3.1}, {"member": "TiBr4 + SiH2I2 → TiBr3I + SiH2BrI", "note": "Its own record has doubts.", "ωB97M-V": 2.0, "PBE0-D3(BJ)": 1.5, "r²SCAN-D4": 1.2}, {"member": "WBr5 + SiH2I2 → WBr4I + SiH2BrI", "note": "Its own record has doubts.", "ωB97M-V": -7.9, "PW6B95-D3(BJ)": -10.8, "PBE0-D3(BJ)": -8.6, "r²SCAN-D4": -8.2}], "agreement": {"margin": 4.0, "all methods": {"on_each_member's_sign": {"agree": 4, "disagree": 0, "too_close_to_tell": 5}, "on_each_pair's_order": {"agree": 20, "disagree": 0, "too_close_to_tell": 16}}, "PBE0-D3(BJ) against ωB97M-V": {"on_each_member's_sign": {"agree": 4, "disagree": 0, "too_close_to_tell": 5}, "on_each_pair's_order": {"agree": 22, "disagree": 0, "too_close_to_tell": 14}, "mean_difference": -0.0111, "mean_absolute_difference_as_percent_of_the_mean_size": 11.1, "mean_absolute_difference_in_changes_between_members_as_percent_of_their_mean_size": 10.6}, "r²SCAN-D4 against ωB97M-V": {"on_each_member's_sign": {"agree": 4, "disagree": 0, "too_close_to_tell": 5}, "on_each_pair's_order": {"agree": 20, "disagree": 0, "too_close_to_tell": 16}, "mean_difference": 0.0667, "mean_absolute_difference_as_percent_of_the_mean_size": 14.0, "mean_absolute_difference_in_changes_between_members_as_percent_of_their_mean_size": 14.7}, "PW6B95-D3(BJ) against ωB97M-V": {"on_each_member's_sign": {"agree": 4, "disagree": 0, "too_close_to_tell": 4}, "on_each_pair's_order": {"agree": 19, "disagree": 0, "too_close_to_tell": 9}, "mean_difference": -1.34, "mean_absolute_difference_as_percent_of_the_mean_size": 29.7, "mean_absolute_difference_in_changes_between_members_as_percent_of_their_mean_size": 19.7}}}, {"quantity": "the enthalpy of the fastest path's highest saddle over the free reactants at 298 K, in kJ/mol", "methods_and_checks": ["Single points in def2-TZVPD in PySCF, on ωB97X-D3(BJ) structures (or in a few cases ωB97X-V's) that the learned potential OrbMol-v2 proposed, with harmonic thermal terms. Each is one reaction of free molecules in the gas, which was listed by rule, and the pair may react faster in another way. Against measurements on small molecules, ωB97M-V missed three of our five marks. Its reaction enthalpies are off by 7 kJ/mol on average (8%) in 27 cases with no transition metal, which passed, and by 20 (24%) in 14 with one, which missed. Its 16 rates of abstraction are off threefold on average, which passed. Its 12 other rates are off twentyfold, and their changes between like cases by 106%, which missed. The worst are its only two of transition metals: Ti(NMe2)4 with NH3 is ten million times too slow, for no known reason, and Fe(CO)4 with H2, which changes spin, 20,000 times too fast. Its 20 activation energies are off by 7 kJ/mol (42%), which missed. In that order CCSD(T), which lacks that Ti case, is off by 6%, 16%, elevenfold, eightfold and 21%. Four more cases have no calculated rate. Nearly all the rates are of silanes and germanes, and none is of Mo, W, Ru, Rh or Ir, nor of an exchange between centres, a silylation, an addition to an oxo or a transfer of O."], "members": [{"member": "BBr3 + SiH2I2 → BBr2I + SiH2BrI", "ωB97M-V": 111.3, "PW6B95-D3(BJ)": 101.3, "PBE0-D3(BJ)": 94.6, "r²SCAN-D4": 109.0}, {"member": "MoBr4 + SiH2I2 → MoBr3I + SiH2BrI (MoBr4 as a triplet) (MoBr3I as a triplet)", "ωB97M-V": 68.5, "PW6B95-D3(BJ)": 53.3, "PBE0-D3(BJ)": 52.0, "r²SCAN-D4": 66.7}, {"member": "MoO2Br2 + SiH2I2 → MoO2BrI + SiH2BrI", "ωB97M-V": 95.7, "PW6B95-D3(BJ)": 83.1, "PBE0-D3(BJ)": 82.7, "r²SCAN-D4": 96.1}, {"member": "NbBr5 + SiH2I2 → NbBr4I + SiH2BrI", "ωB97M-V": 64.7, "PW6B95-D3(BJ)": 47.1, "PBE0-D3(BJ)": 52.9, "r²SCAN-D4": 70.8}, {"member": "ScBr3 + SiH2I2 → ScBr2I + SiH2BrI", "ωB97M-V": 15.4, "PW6B95-D3(BJ)": 3.7, "PBE0-D3(BJ)": 3.3, "r²SCAN-D4": 10.2}, {"member": "SiBr4 + SiH2I2 → SiBr3I + SiH2BrI", "ωB97M-V": 176.0, "PW6B95-D3(BJ)": 156.5, "PBE0-D3(BJ)": 154.0, "r²SCAN-D4": 168.1}, {"member": "TaBr5 + SiH2I2 → TaBr4I + SiH2BrI", "ωB97M-V": 63.8, "PW6B95-D3(BJ)": 47.4, "PBE0-D3(BJ)": 52.6, "r²SCAN-D4": 69.9}, {"member": "TiBr4 + SiH2I2 → TiBr3I + SiH2BrI", "note": "Its own record has doubts.", "ωB97M-V": 104.5, "PW6B95-D3(BJ)": 85.2, "PBE0-D3(BJ)": 86.5, "r²SCAN-D4": 101.1}, {"member": "WBr5 + SiH2I2 → WBr4I + SiH2BrI", "note": "Its own record has doubts.", "ωB97M-V": 58.5, "PW6B95-D3(BJ)": 38.5, "PBE0-D3(BJ)": 42.3, "r²SCAN-D4": 57.5}], "agreement": {"margin": 4.0, "all methods": {"on_each_member's_sign": {"agree": 8, "disagree": 0, "too_close_to_tell": 1}, "on_each_pair's_order": {"agree": 32, "disagree": 1, "too_close_to_tell": 3}}, "PW6B95-D3(BJ) against ωB97M-V": {"on_each_member's_sign": {"agree": 8, "disagree": 0, "too_close_to_tell": 1}, "on_each_pair's_order": {"agree": 33, "disagree": 0, "too_close_to_tell": 3}, "mean_difference": -15.8, "mean_absolute_difference_as_percent_of_the_mean_size": 18.8, "mean_absolute_difference_in_changes_between_members_as_percent_of_their_mean_size": 8.7}, "PBE0-D3(BJ) against ωB97M-V": {"on_each_member's_sign": {"agree": 8, "disagree": 0, "too_close_to_tell": 1}, "on_each_pair's_order": {"agree": 32, "disagree": 0, "too_close_to_tell": 4}, "mean_difference": -15.3, "mean_absolute_difference_as_percent_of_the_mean_size": 18.1, "mean_absolute_difference_in_changes_between_members_as_percent_of_their_mean_size": 8.2}, "r²SCAN-D4 against ωB97M-V": {"on_each_member's_sign": {"agree": 9, "disagree": 0}, "on_each_pair's_order": {"agree": 33, "disagree": 0, "too_close_to_tell": 3}, "mean_difference": -1.0, "mean_absolute_difference_as_percent_of_the_mean_size": 4.5, "mean_absolute_difference_in_changes_between_members_as_percent_of_their_mean_size": 10.8}}}]}